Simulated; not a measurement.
{"title": "Bi dissolved in Ti₂AlN", "series": ["Bi in conducting nitrides, on a metal's site", "Bi in conducting nitrides, on a non-metal's site", "Guests in Ti₂AlN, on the Al site", "Guests in Ti₂AlN, on the N site", "Guests in Ti₂AlN, on the Ti site"], "method": "Plane-wave PAW DFT in our DFT code, in a neutral periodic cell of the ideal crystal, of fixed size, at 0 K, with no zero-point energy or spin–orbit coupling. The learned potential PET-OMat-S 1.0 proposed starting structures, and gives none of the values. r²SCAN relaxed them with quicker settings: a 2×2×2 k-mesh, a smearing of 0.2 eV, coarser grids, larger cores for a host's late metals, and plane waves that fade out around 390 eV. r²SCAN's energies are single points at those structures, on a 6×6×5 mesh (interpolated from a coarser one) with that cutoff at 510 eV and a search for lower electronic and magnetic states, and are extrapolated from a smearing of 0.1 eV to none. PBEsol, RPBE and optB86b-vdW gave single points on the coarse mesh, with spin only where r²SCAN has moments and with those structures stretched to each one's own lattice, and take r²SCAN's correction for the mesh.", "definitions": "A solution energy is that of putting one guest atom in the crystal, and is positive where that costs energy. The guest comes from rhombohedral Bi. A removed host atom joins its own pure element (hexagonal close-packed Ti; face-centred cubic Al; N₂ gas), so energies for different sites aren't for one equilibrium. A relaxation volume is by how much the defect would swell the crystal at a fixed shape (which the bulk modulus also assumes), from the cell's pressure. The strain energy is roughly what that swelling would take off the solution energy, and hasn't been taken off.", "known_errors": "These solution energies haven't been checked against measurements. In tests, a final mesh 1.6 times as dense moved 9 solution energies by 0.03 eV on average (0.9% of their size, and 0.06 eV at most). Cells of twice the size moved 15 solution energies by 0.05 eV on average (1.4% of their size, and 0.19 eV at most). VASP in our DFT code's place moved 9 solution energies by 0.01 eV on average (0.3% of their size, and 0.03 eV at most).", "host": {"name": "Ti₂AlN", "structure": "layered MAX phase", "space_group": "P6_3/mmc (194)", "r²SCAN lattice constants, Å": [2.977, 2.977, 13.621], "r²SCAN bulk modulus, GPa": 167, "supercell": "128 sites, at least 11.91 Å from their images", "formation energy, eV per atom": {"r²SCAN": -1.3, "PBEsol": -1.29, "RPBE": -1.07, "optB86b-vdW": -1.28}, "r²SCAN mean Bader charges, e": {"Ti": 1.36, "Al": -0.84, "N": -1.88}}, "sites": {"on the Ti site": {"solution energy, eV": {"against pure Ti": {"r²SCAN": 4.88, "PBEsol": 4.81, "RPBE": 4.61, "optB86b-vdW": 4.73}}, "agreement": "r²SCAN, PBEsol, RPBE and optB86b-vdW put it from 4.61 to 4.88 eV, a spread of 6% of r²SCAN's value.", "in r²SCAN": {"guest's nearest atoms' distances, Å": {"Al": [2.67, 2.68, 2.68], "N": [2.92, 2.92, 2.92], "Ti": [3.12, 3.12, 3.12, 3.12, 3.12, 3.12, 3.33]}, "guest's Bader charge, e": -1.15, "guest's Bader volume, Å³": 28.6, "guest's moment, μB": 0.0, "relaxation volume, Å³": 12.4, "those distances in the perfect crystal, Å": {"N": [2.08, 2.08, 2.08]}, "guest's distance from the site, Å": 1.01, "largest move of a host atom, Å": 0.59, "strain energy of the fixed cell, eV": 0.05, "atoms around the guest (x y z from it, Å)": "Al 1.98 1.14 -1.39; Al -1.98 1.15 -1.39; Al 0.00 -2.29 -1.39; N 1.55 -0.90 2.31; N 0.00 1.79 2.31; N -1.55 -0.90 2.31; Ti -1.49 -2.53 1.05; Ti -2.94 -0.02 1.05; Ti 2.94 -0.02 1.05; Ti 1.45 2.56 1.05; Ti 1.49 -2.54 1.05; Ti -1.45 2.56 1.05; Ti 0.00 0.00 -3.33"}}, "on the Al site": {"solution energy, eV": {"against pure Al": {"r²SCAN": 1.03, "PBEsol": 0.75, "RPBE": 1.06, "optB86b-vdW": 0.87}}, "agreement": "r²SCAN, PBEsol, RPBE and optB86b-vdW put it from 0.75 to 1.06 eV, a spread of 30% of r²SCAN's value.", "in r²SCAN": {"guest's nearest atoms' distances, Å": {"Ti": [2.85, 2.85, 2.86, 2.86, 2.86, 2.86], "Al": [3.11, 3.11, 3.11, 3.11, 3.11, 3.11]}, "guest's Bader charge, e": -1.35, "guest's Bader volume, Å³": 28.9, "guest's moment, μB": 0.0, "relaxation volume, Å³": 6.1, "those distances in the perfect crystal, Å": {"Ti": [2.82, 2.82, 2.82, 2.82, 2.82, 2.82], "Al": [2.98, 2.98, 2.98, 2.98, 2.98, 2.98]}, "guest's distance from the site, Å": 0.0, "largest move of a host atom, Å": 0.14, "strain energy of the fixed cell, eV": 0.01, "atoms around the guest (x y z from it, Å)": "Ti -1.51 -0.87 2.26; Ti -1.51 -0.87 -2.26; Ti 1.52 -0.87 -2.25; Ti 0.01 1.76 -2.26; Ti 0.01 1.76 2.26; Ti 1.53 -0.87 2.26; Al -1.54 -2.70 0.00; Al -1.57 2.69 0.00; Al -3.11 0.02 0.00; Al 1.55 -2.70 0.00; Al 3.11 0.02 0.00; Al 1.57 2.69 0.00"}}, "on the N site": {"solution energy, eV": {"against pure N": {"r²SCAN": 11.85, "PBEsol": 11.54, "RPBE": 10.72, "optB86b-vdW": 11.42}}, "agreement": "r²SCAN, PBEsol, RPBE and optB86b-vdW put it from 10.72 to 11.85 eV, a spread of 10% of r²SCAN's value.", "in r²SCAN": {"guest's nearest atoms' distances, Å": {"Ti": [2.45, 2.45, 2.45, 2.45, 2.46, 2.46], "N": [3.04, 3.04, 3.04, 3.04, 3.04, 3.04]}, "guest's Bader charge, e": -1.01, "guest's Bader volume, Å³": 22.7, "guest's moment, μB": 0.0, "relaxation volume, Å³": 32.1, "those distances in the perfect crystal, Å": {"Ti": [2.08, 2.08, 2.08, 2.08, 2.08, 2.08]}, "guest's distance from the site, Å": 0.0, "largest move of a host atom, Å": 0.38, "strain energy of the fixed cell, eV": 0.32, "atoms around the guest (x y z from it, Å)": "Ti -1.77 1.03 -1.35; Ti 0.01 -2.05 -1.35; Ti 1.77 -1.03 1.35; Ti -0.01 2.05 1.35; Ti 1.78 1.03 -1.36; Ti -1.78 -1.03 1.35; N -1.52 -2.63 0.00; N -3.04 0.00 0.00; N 1.52 2.63 0.00; N 3.04 0.00 0.00; N -1.52 2.64 0.00; N 1.52 -2.64 0.00"}}}, "run_times": ["r²SCAN relaxation of the perfect supercell, in our DFT code (128 atoms): 70 s on 16 vCPUs (AMD EPYC).", "r²SCAN single points at the full cutoff, on the fine mesh with a search for lower electronic states, and on the coarse mesh, in our DFT code (128 atoms): 373 s on 32 vCPUs (AMD EPYC).", "single points in PBEsol, RPBE, optB86b-vdW, in our DFT code (128 atoms): 147 s on 8 vCPUs (AMD EPYC).", "relaxations of a reference crystal or molecule in each functional, in our DFT code, 10 runs (1 to 8 atoms): 6 to 62 s each on 8 vCPUs (AMD EPYC, Intel Xeon).", "a search for single sites' forms with the learned potential PET-OMat-S 1.0, which only proposes structures, 3 runs (128 atoms): 68 to 120 s each on 4 vCPUs (Intel Xeon).", "r²SCAN relaxations of one site, in our DFT code, 3 runs (128 atoms): 111 to 121 s each on 8 vCPUs (AMD EPYC 9755).", "r²SCAN single points at the full cutoff, on the fine mesh with a search for lower electronic states, and on the coarse mesh, in our DFT code, 3 runs (128 atoms): 35 to 37 s each on one H100.", "single points in PBEsol, RPBE, optB86b-vdW, in our DFT code, 3 runs (128 atoms): 11 to 13 s each on one H100."]}